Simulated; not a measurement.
{"formula": "FrCaP", "space_group": "P4/nmm", "property": "band gap", "method": {"name": "HSE06, without phonons or spin–orbit coupling, but for the values that name the coupling", "program": "dft", "known_error": "In our tests on 150 semiconductors to which it gave 1 to 4 eV, HSE06 missed the measured gap by 0.3 eV on average, and was up to about 1 eV too narrow in ionic ones."}, "notes": ["HSE06's band edges were sought on its k-mesh, at points where the ground state's bands lie at or near their edges, and where its own levels pointed to a narrower gap. So a place that symmetry doesn't fix is usually taken from those bands, and is only rough.", "The change that spin–orbit coupling makes to the gap is from HSE06 made self-consistent with it.", "Coordinates of k are in the reciprocal axes of the conventional cell.", "The remaining notes are on the crystal's structure and ground state.", "Nearly all the compounds of Fr from which the hull is built are copies of like elements' compounds, so a missing competing phase is likelier than usual."], "structure": {"origin_choice": 2, "cell": {"a": 5.067, "c": 8.199}, "sites": [["Fr", "2c", 0.25, 0.25, 0.3732], ["Ca", "2a", 0.75, 0.25, 0], ["P", "2c", 0.25, 0.25, 0.83]], "relaxed_in": "r²SCAN+rVV10", "starting_structure": "a guess, made by putting other elements into another crystal's structure, with its cell estimated from like compounds, by learned potentials and a fit to DFT's volumes"}, "values": {"band_gap_eV": 2.09, "gap_type": "indirect", "valence_top_at": "near k = (0.4, 0.4, 0)", "conduction_bottom_at": "Γ", "least_direct_gap_eV": 2.37, "least_direct_gap_at": "Γ", "band_gap_with_spin_orbit_eV": 2.06, "least_direct_gap_with_spin_orbit_eV": 2.33}, "ground_state": {"method": "r²SCAN+rVV10", "program": "dft", "energy_above_hull_meV_per_atom": 0, "band_gap_eV": 1.79, "band_gap_with_spin_orbit_eV": 1.78, "magnetic_order": "none"}, "run_times": {"this_property": ["HSE06 single point with band energies, 2 runs (6 atoms): 10 s (75 k-points, bands at 8 k-points) and 15 s (18 k-points, bands at 2 k-points) on 16 vCPUs.", "HSE06+SOC single point with band energies (6 atoms, 18 k-points, bands at 2 k-points): 3.5 min on 32 vCPUs (Intel Xeon).", "Together these used 2.0 vCPU-hours."]}}